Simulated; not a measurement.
{"title": "Ordered monolayers of R–SiMe₂(NMe₂) (R = octadecyl) on α-quartz SiO₂(10-10) with 7.6 vicinal silanols per nm²", "method": "Plane-wave PAW DFT in VASP 6.6.1, at 0 K with no vibrations. rev-vdW-DF2 relaxed the structures, and r²SCAN+rVV10, optB88-vdW and BEEF-vdW are single points on those. The three vdW-DFs use VASP's recommended PAW datasets at 500 eV, and r²SCAN+rVV10 harder ones at 600 eV. The single points have real-space projectors, a dipole correction and on a metal a finer mesh of k-points than the relaxations. Smearing is Gaussian, of 0.15 eV on a metal and otherwise 0.03, and energies are extrapolated to none. At each density, rigid molecules with extended chains were packed from random starts, the learned potential PET-MAD-S with D3 relaxed and varied the best of those, and DFT relaxed the lowest few. The free molecule is the lowest of up to four conformers, with its chain extended. Where a layer seemed to lie too high it had a further start, which was built from a like layer with another tail or on a like face, or came from a longer search on the potential.", "known_errors": "This kind of calculation missed our marks against measured monolayers, each of which was compared at its measured density, or else at the one with the lowest energy per molecule. For 33 layers the change of work function was off by 0.5 to 0.6 eV (69 to 87%, by the functional), mostly too negative, which is about as poor as guessing one value. Only 8 of those were measured from a clean face, and there rev-vdW-DF2 was off by 0.4 eV (56%). The tilts of 22 were off by 23° (109%), mostly too large. The thicknesses of 13 were off by 18%, and the densities of 18 by 19%, both mostly too small. The energies are unchecked. A second, harder search of 55 random layers found a packing over 0.1 eV lower for 3 of them, by up to 0.3 eV (16%). It moved their changes of work function, which depend strongly on the packing, by about 0.14 eV (12%) on average, and by up to 1.6 eV. Finer k-points moved 16 layers' energies by at most 0.02 eV (0.3% on average). The layer is a perfect crystal with at most three molecules in its cell, on a flat face. So small a cell can space the heads unevenly, which overstates a layer's crowding. A real layer has disordered chains, domains and pinholes, and may rebuild the face, as thiolates do on Cu, Ag and Au by binding adatoms. The search started from the stated form of the head, with acidic protons free to move, so another form may be lower. No barrier to forming the layer, or to its falling apart, was calculated. The energies leave out the entropy that a gas loses on binding, and any solvent, so they don't by themselves say which density forms. ", "face": {"name": "α-quartz SiO₂(10-10) with 7.6 vicinal silanols per nm²", "made": "The slab was cut from the bulk crystal, with six planes of Si. Its lowest layers are held at the bulk's places, and their cut bonds are capped with OH. Its top was annealed with the learned potential PET-MAD-S 1.6, and r²SCAN+rVV10 then chose among several forms. It keeps the lattice constants of r²SCAN+rVV10, and was relaxed again in each layer's own cell."}, "molecule": {"formula": "C₂₂H₄₉NSi", "smiles": "CN(C)[Si](C)(C)CCCCCCCCCCCCCCCCCC", "R": "octadecyl"}, "equation": "O–H* + R–SiMe₂(NMe₂) → O–SiMe₂R* + HNMe₂", "notation": "* marks what is on the face, and a negative energy is downhill from the clean face and the gas. A tilt is from the face's normal, and the thickness runs from the clean face's highest atom to each molecule's highest, both other than H, and is averaged over the cell's molecules. The change of work function is that of the vacuum level over the face, against that under the slab. It leaves out band bending.", "layers": [{"molecules_per_nm²": 2.55, "area_per_molecule_Å²": 39.3, "molecules_in_the_cell": 2, "k_points": "2×3", "energy_of_the_equation_per_molecule_eV": {"rev-vdW-DF2": -1.91, "r²SCAN+rVV10": -1.98, "optB88-vdW": -2.64, "BEEF-vdW": -1.75}, "energy_per_area_in_rev-vdW-DF2_eV_per_nm²": -4.9, "change_of_work_function_eV": {"rev-vdW-DF2": -1.18, "r²SCAN+rVV10": -1.18, "optB88-vdW": -1.18, "BEEF-vdW": -1.18}, "tilt_of_each_tail_degrees": [64, 60], "thickness_Å": 13.4, "gauche_bonds_within_the_cell's_tails": 1, "each_molecule's_bonds_to_the_face_Å": ["Si–O 1.69", "Si–O 1.72"], "packings_relaxed_with_the_potential": 80, "DFT's_other_packings_above_it_eV_per_molecule": [0.17, 0.17, 0.17]}], "structure_of_one_layer": {"molecules_per_nm²": 2.55, "cell_Å": [[-5.923, 9.413, 0.0], [-6.86, -2.353, 0.0], [0.0, 0.0, 54.0]], "atoms_Å": ["Si -5.68 5.18 2.17 held", "O -4.28 5.78 2.73 held", "O -6.79 5.11 3.33 held", "O -6.19 8.20 3.90 held", "Si -10.38 3.68 4.12 held", "Si -7.38 4.08 4.43 held", "O -10.62 5.20 4.66", "O -4.09 5.00 5.24", "O -7.59 4.85 5.84", "Si -3.59 4.01 6.43", "O -6.44 6.85 7.10", "O -4.76 3.94 7.58", "O -10.93 4.55 8.27", "Si -5.67 7.16 8.51", "Si -5.24 2.85 8.69", "O -5.85 8.72 8.92", "O -6.25 6.15 1.00 held", "H -7.20 6.33 1.06 held", "O -5.23 3.72 1.61 held", "H -5.88 3.17 1.15 held", "O -6.23 6.27 9.76", "H -5.93 5.34 9.88", "O -5.25 3.60 10.16", "Si -8.28 0.48 2.17 held", "O -6.88 1.07 2.73 held", "O -2.52 2.76 3.33 held", "O -8.79 3.49 3.90 held", "Si -6.12 1.33 4.12 held", "Si -3.12 1.72 4.43 held", "O -6.36 2.84 4.67", "O -6.69 0.28 5.23", "O -3.33 2.52 5.83", "Si -6.15 -0.71 6.41", "O -9.06 2.24 7.05", "O -7.27 -0.76 7.58", "O -6.70 2.23 8.33", "Si -8.29 2.53 8.46", "Si -0.97 0.53 8.69", "O -8.44 4.08 8.93", "O -8.85 1.44 1.00 held", "H -2.94 3.98 1.06 held", "O -0.97 1.36 1.61 held", "H -1.61 0.82 1.15 held", "O -8.89 1.55 9.64", "H -2.98 4.00 9.88", "O -1.19 1.28 10.11", "H -8.34 -0.13 10.05", "Si -9.94 7.54 2.17 held", "O -8.54 8.13 2.73 held", "O -11.05 7.46 3.33 held", "O -4.53 1.14 3.90 held", "Si -7.78 8.39 4.12 held", "Si -11.64 6.43 4.43 held", "O -2.10 0.49 4.66", "O -8.31 7.34 5.24", "O -11.85 7.19 5.84", "Si -7.83 6.35 6.44", "O -4.72 -0.15 6.94", "O -9.03 6.29 7.54", "O -2.35 -0.14 8.10", "Si -3.94 0.11 8.34", "Si -9.53 5.27 8.71", "O -4.14 1.68 8.77", "O -4.59 -0.91 1.00 held", "H -5.53 -0.73 1.06 held", "O -9.49 6.07 1.61 held", "H -10.14 5.53 1.15 held", "O -4.57 -0.73 9.58", "H -4.33 -1.69 9.68", "O -9.71 6.15 10.06", "Si -9.83 6.11 11.75", "C -9.52 4.32 12.22", "C -11.57 6.66 12.16", "C -8.55 7.28 12.46", "C -8.89 7.71 13.90", "C -7.80 8.52 14.63", "C -6.57 7.70 15.03", "C -5.58 8.47 15.91", "C -4.29 7.69 16.16", "C -3.30 8.37 17.11", "C -1.99 7.58 17.24", "C -0.98 8.21 18.19", "C 0.34 7.44 18.27", "C 1.35 8.05 19.24", "C 2.68 7.30 19.28", "C 3.68 7.89 20.27", "C 5.03 7.17 20.30", "C 5.99 7.76 21.33", "C 7.35 7.06 21.39", "C 8.31 7.72 22.39", "C 9.67 7.04 22.45", "H -10.37 3.69 11.91", "H -8.62 3.95 11.72", "H -9.39 4.19 13.31", "H -12.31 5.94 11.78", "H -11.70 6.74 13.25", "H -11.80 7.63 11.71", "H -7.56 6.79 12.41", "H -8.47 8.18 11.81", "H -9.11 6.81 14.52", "H -9.82 8.30 13.88", "H -7.49 9.37 13.99", "H -8.24 8.96 15.54", "H -6.05 7.33 14.13", "H -6.91 6.80 15.58", "H -6.06 8.72 16.87", "H -5.34 9.44 15.44", "H -3.80 7.50 15.19", "H -4.55 6.69 16.57", "H -3.76 8.49 18.10", "H -3.07 9.39 16.74", "H -1.53 7.46 16.24", "H -2.22 6.55 17.59", "H -1.42 8.28 19.21", "H -0.78 9.25 17.88", "H 0.79 7.38 17.26", "H 0.14 6.39 18.56", "H 0.91 8.07 20.26", "H 1.53 9.11 18.96", "H 3.13 7.31 18.26", "H 2.51 6.24 19.52", "H 3.23 7.87 21.29", "H 3.85 8.96 20.04", "H 5.48 7.20 19.30", "H 4.87 6.10 20.53", "H 5.52 7.74 22.33", "H 6.15 8.83 21.09", "H 7.81 7.06 20.39", "H 7.20 6.00 21.67", "H 7.84 7.71 23.39", "H 8.43 8.78 22.12", "H 10.15 7.02 21.46", "H 9.58 5.99 22.79", "H 10.35 7.55 23.15", "Si -5.26 2.89 11.73", "C -3.58 2.14 12.08", "C -6.49 1.49 11.82", "C -5.76 4.25 12.94", "C -5.34 3.85 14.38", "C -3.87 4.18 14.66", "C -3.19 3.30 15.69", "C -1.70 3.64 15.82", "C -0.96 2.82 16.88", "C 0.52 3.19 16.99", "C 1.24 2.48 18.13", "C 2.71 2.87 18.26", "C 3.41 2.20 19.44", "C 4.88 2.59 19.57", "C 5.58 1.93 20.76", "C 7.06 2.29 20.87", "C 7.77 1.62 22.05", "C 9.25 1.98 22.14", "C 9.98 1.30 23.31", "C 11.46 1.67 23.39", "C 12.19 1.02 24.56", "H -3.39 1.30 11.39", "H -2.73 2.83 12.02", "H -3.59 1.72 13.11", "H -6.25 0.69 11.10", "H -6.43 1.04 12.83", "H -7.53 1.81 11.65", "H -5.32 5.23 12.68", "H -6.85 4.37 12.87", "H -5.52 2.77 14.55", "H -5.99 4.37 15.11", "H -3.30 4.11 13.72", "H -3.79 5.24 14.96", "H -3.29 2.23 15.41", "H -3.69 3.40 16.68", "H -1.59 4.72 16.06", "H -1.22 3.49 14.84", "H -1.06 1.74 16.65", "H -1.45 2.97 17.86", "H 0.61 4.29 17.13", "H 1.03 2.97 16.03", "H 1.15 1.38 17.99", "H 0.71 2.70 19.08", "H 2.79 3.97 18.36", "H 3.24 2.62 17.32", "H 3.33 1.10 19.34", "H 2.88 2.45 20.37", "H 4.97 3.69 19.65", "H 5.42 2.32 18.64", "H 5.47 0.83 20.68", "H 5.06 2.22 21.69", "H 7.17 3.39 20.96", "H 7.58 2.01 19.93", "H 7.66 0.52 21.97", "H 7.26 1.91 22.99", "H 9.36 3.08 22.24", "H 9.75 1.71 21.19", "H 9.88 0.21 23.22", "H 9.48 1.58 24.26", "H 11.56 2.77 23.45", "H 11.96 1.38 22.44", "H 12.11 -0.08 24.52", "H 11.75 1.35 25.52", "H 13.26 1.28 24.58"]}, "run_times": ["rev-vdW-DF2 relaxation of a molecule in VASP, with the learned potential PET-MAD-S choosing the steps, 4 runs (73 atoms): 922 to 1,133 s each on 32 vCPUs (AMD EPYC, Intel Xeon).", "single points of a molecule in VASP, in rev-vdW-DF2, optB88-vdW, BEEF-vdW (73 atoms): 814 s on 32 vCPUs (AMD EPYC).", "single points of a molecule in VASP, in r²SCAN+rVV10 (73 atoms): 543 s on 32 vCPUs (AMD EPYC).", "rev-vdW-DF2 relaxation of a molecule in VASP, with the learned potential PET-MAD-S choosing the steps (10 atoms): 458 s on 8 vCPUs (AMD EPYC).", "single points of a molecule in VASP, in rev-vdW-DF2, optB88-vdW, BEEF-vdW (10 atoms): 708 s on 8 vCPUs (AMD EPYC).", "single points of a molecule in VASP, in r²SCAN+rVV10 (10 atoms): 599 s on 8 vCPUs (AMD EPYC).", "search over packings with the learned potential PET-MAD-S and D3 (198 atoms): 1,903 s on 32 vCPUs (AMD EPYC).", "rev-vdW-DF2 relaxation in VASP, with the learned potential PET-MAD-S choosing the steps, 7 runs (72 to 198 atoms): 504 to 1,890 s each on 32 vCPUs (AMD EPYC, Intel Xeon).", "single points in VASP, in rev-vdW-DF2, optB88-vdW, BEEF-vdW, 2 runs (72 to 198 atoms): 641 to 1,333 s each on 32 vCPUs (AMD EPYC).", "single points in VASP, in r²SCAN+rVV10, 2 runs (72 to 198 atoms): 909 to 1,916 s each on 32 vCPUs (AMD EPYC).", "single points in VASP, in rev-vdW-DF2, with spin (198 atoms): 1,265 s on 32 vCPUs (Intel Xeon)."]}